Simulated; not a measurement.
{"series": "Thermal ALD from Ru(C6H6)(chd) and AlCl3 and then H2", "what_changes": "the film or its face", "about": "These values are gathered from the members' own records, and the series may have further members that aren't given here. A pair of members is compared in the methods that have both. The methods disagree on it if two put it in opposite orders, each by more than any stated margin, and it's otherwise too close to tell if one is within that margin. Signs are counted likewise. A percentage is null where the mean size is within the margin. Agreement between methods doesn't show that they're right.", "quantities": [{"quantity": "the lowest temperature at which the film grows, limited or not, in K", "methods_and_checks": ["Our own mean-field simulations of thermal ALD on one face of the film, every 25 °C from 50 to 650 °C, with rate constants from plane-wave DFT: rev-vdW-DF2's structures and vibrations, and each functional's single points. Doses are 10 Pa of the precursor for 2 s and 100 Pa of each co-reactant for 10 s. optB88-vdW is close kin to rev-vdW-DF2, and RPBE has no dispersion, which can give a molecule a false barrier to landing. The model has only the film's own surface and buries free carbon only where a quantity says so, so it can miss the decomposition that ends a real window. It assumes that by-products never return, so that an uphill cycle can run, that a dose of Si or B limits itself, and that just one layer of a compound film can react in a cycle, and mixes freely. It also assumes that H and a co-reactant's own species don't crowd the precursor's, though in DFT's layers they do. Many windows rest on that, so a note gives rev-vdW-DF2's value with shared crowding where it differs. Each cycle has its own list of steps, whose choice can change a carbon-bearing precursor's growth hundreds of times, and decide whether there is any. A full layer can jam, since a step's products need their whole size in it, which can give a false lack of growth. Growth can be very sensitive to those sizes: making one residue 7% smaller cut one cycle's a hundredfold, and giving fragments that differ only in H their own sizes, in place of one, moved some onsets by over 200 K, in several functionals alike. Growth counts as the film's where it's near its composition, the precursor doesn't go on depositing with its residues, and no one foreign solid stays favoured, with over one atom a nm² of its foreign elements on the face, through all the doses (in unlimited growth, the precursor's) of the last cycle, or of most of the last ones where they swing. One usually is after some dose, so a real film may be impure. Growth doesn't count as self-limited where a longer dose of the precursor, or of a co-reactant with Al or Zn, was found to raise the deposit steeply, to several layers. All four functionals put every checked deposition from a halide, a carbonyl or RuO4 too far uphill, by about half of its enthalpy's mean size, so a lack of growth, or etching, may be false even where they agree. This model missed our pass mark against published processes (70% of each outcome right, and temperatures within 50 K, better than guessing their median and 75% in order). So did an earlier version, whose cases guided its changes. It ran at its own doses, on flat faces, and is fitted to no case, but wasn't built blind to any. Growth counted, self-limited or not, at any temperature that the paper tried, unless one foreign solid stayed favoured. The figures are rev-vdW-DF2's. Its new cases are too few for a pass. Of 6 processes that grew the metal, it grew it in 3, but all of those are just old cases with one more dose. In 6 that grew an oxide or a nitride, it grew no metal, but nothing else either. For 7 precursors, its temperatures of decomposition were a mean 219 K from the published ones (42% of the absolute temperature; +162 K with its sign), or 120 K (23%; +40 K) if their carbon can become graphite, against 85 K for guessing their median. Many of the published ones are only upper bounds, and one is disputed. On the old cases, which are no test of the changes, it grew the metal in 19 of the 24 that did (RPBE in 4, and rev-vdW-DF2 in 2 if every adsorbate crowds every other), and wrongly in 3 of the 11 that didn't. It was off by 78 K (16%; +58 K) in 18 lowest reported temperatures of growth, against 47 K for guessing, and by 267 K (50%; +255 K) in 8 of decomposition, or 126 K (24%; +37 K) with graphite, against 86 K. Temperatures outside 50 to 650 °C count as those ends, and without graphite 9 of the 15 precursors didn't decompose below 650 °C. Most of the processes that grew the metal burn the ligands of Ru, Rh or Ir, and none confirms the model's growth from a chloride, or of a silicide or an aluminide. The model also missed our pass mark on published processes for Co, Cu, Ni, Pt, W and four nitrides, with no silicide or aluminide among them. They were listed beforehand, but the model was then changed after runs on closely related cycles, and a few weren't calculated. In rev-vdW-DF2 it grew the metal in 13 of 15 that did (7 if every adsorbate crowds every other, and 4 in RPBE), though two of those were only a Cu precursor's own decomposition. The count stayed at 13 until more of nitrogen's steps were added, which made it 14, but that came after these results had been seen, so the gain is no test. It grew the metal in just 2 of 12 more that had been set aside as poorer tests. It grew a conducting nitride in 2 of 10 that did, and only from 450 °C. Of 28 that gave an oxide, another nitride or nothing, it wrongly grew the conductor in 11 (4 with that crowding), and nothing in 14. With O₂ or O₃ as the only co-reactant, all 12 processes of Co, Cu, Ni and W really gave oxides, but it gave the metal in 7. It was off by a mean 122 K (23% of the absolute temperature; +89 K with its sign) in 11 lowest reported temperatures of growth, most of all on the nitrides, against 79 K for guessing their median. In 11 temperatures of decomposition, many only bounds and none on Cu or Ni, it was off by 264 K (51%; +264 K), or 135 K (26%; +84 K) with graphite, against 66 K. Those figures count as 650 °C the 2 that didn't grow below that, and the 7 that didn't decompose (1 with graphite)."], "members": [{"member": "RuAl(100)", "note": "None up to 923 K in rev-vdW-DF2, optB88-vdW and RPBE. The cycles already deposit from 698 K in rev-vdW-DF2 (solid C), and only the favouring of that solid keeps this from counting. How much of it would form wasn't calculated. Any metal from the precursor by itself grows at this compound face's rates, though it would soon cover the face, so such growth may be false. The precursor's carbon has no sink in the model's main runs, so any that stays shuts the face, and limits the growth by assumption. A lack of deposition by the precursor alone, or a window's upper end, is therefore no sign that it's stable. In the other limit, if its carbon can also become graphite with no barrier, which may be too easy, the precursor alone first goes on depositing at 475 °C in rev-vdW-DF2. Only bare C atoms and chains become graphite, so any other fragments can jam the face, and delay that by over 100 K.", "r²SCAN+rVV10": 848.0}, {"member": "RuAl(110)", "note": "None up to 923 K in optB88-vdW and RPBE. With shared crowding, none. The precursor's carbon has no sink in the model's main runs, so any that stays shuts the face, and limits the growth by assumption. A lack of deposition by the precursor alone, or a window's upper end, is therefore no sign that it's stable. In the other limit, if its carbon can also become graphite with no barrier, which may be too easy, the precursor alone first goes on depositing at 250 °C in rev-vdW-DF2. Only bare C atoms and chains become graphite, so any other fragments can jam the face, and delay that by over 100 K. At 250 °C in rev-vdW-DF2; 250 °C in r²SCAN+rVV10; 225 and 350 °C in optB88-vdW the cycles don't settle, but swing, and their mean is given. Such swings need the model's uniform layer, and may not be real.", "rev-vdW-DF2": 698.0, "r²SCAN+rVV10": 773.0}]}, {"quantity": "the lowest temperature at which one dose of the precursor by itself leaves a C atom a nm² in broken ligands, in K", "methods_and_checks": ["Our own mean-field simulations of thermal ALD on one face of the film, every 25 °C from 50 to 650 °C, with rate constants from plane-wave DFT: rev-vdW-DF2's structures and vibrations, and each functional's single points. Doses are 10 Pa of the precursor for 2 s and 100 Pa of each co-reactant for 10 s. optB88-vdW is close kin to rev-vdW-DF2, and RPBE has no dispersion, which can give a molecule a false barrier to landing. The model has only the film's own surface and buries free carbon only where a quantity says so, so it can miss the decomposition that ends a real window. It assumes that by-products never return, so that an uphill cycle can run, that a dose of Si or B limits itself, and that just one layer of a compound film can react in a cycle, and mixes freely. It also assumes that H and a co-reactant's own species don't crowd the precursor's, though in DFT's layers they do. Many windows rest on that, so a note gives rev-vdW-DF2's value with shared crowding where it differs. Each cycle has its own list of steps, whose choice can change a carbon-bearing precursor's growth hundreds of times, and decide whether there is any. A full layer can jam, since a step's products need their whole size in it, which can give a false lack of growth. Growth can be very sensitive to those sizes: making one residue 7% smaller cut one cycle's a hundredfold, and giving fragments that differ only in H their own sizes, in place of one, moved some onsets by over 200 K, in several functionals alike. Growth counts as the film's where it's near its composition, the precursor doesn't go on depositing with its residues, and no one foreign solid stays favoured, with over one atom a nm² of its foreign elements on the face, through all the doses (in unlimited growth, the precursor's) of the last cycle, or of most of the last ones where they swing. One usually is after some dose, so a real film may be impure. Growth doesn't count as self-limited where a longer dose of the precursor, or of a co-reactant with Al or Zn, was found to raise the deposit steeply, to several layers. All four functionals put every checked deposition from a halide, a carbonyl or RuO4 too far uphill, by about half of its enthalpy's mean size, so a lack of growth, or etching, may be false even where they agree. This model missed our pass mark against published processes (70% of each outcome right, and temperatures within 50 K, better than guessing their median and 75% in order). So did an earlier version, whose cases guided its changes. It ran at its own doses, on flat faces, and is fitted to no case, but wasn't built blind to any. Growth counted, self-limited or not, at any temperature that the paper tried, unless one foreign solid stayed favoured. The figures are rev-vdW-DF2's. Its new cases are too few for a pass. Of 6 processes that grew the metal, it grew it in 3, but all of those are just old cases with one more dose. In 6 that grew an oxide or a nitride, it grew no metal, but nothing else either. For 7 precursors, its temperatures of decomposition were a mean 219 K from the published ones (42% of the absolute temperature; +162 K with its sign), or 120 K (23%; +40 K) if their carbon can become graphite, against 85 K for guessing their median. Many of the published ones are only upper bounds, and one is disputed. On the old cases, which are no test of the changes, it grew the metal in 19 of the 24 that did (RPBE in 4, and rev-vdW-DF2 in 2 if every adsorbate crowds every other), and wrongly in 3 of the 11 that didn't. It was off by 78 K (16%; +58 K) in 18 lowest reported temperatures of growth, against 47 K for guessing, and by 267 K (50%; +255 K) in 8 of decomposition, or 126 K (24%; +37 K) with graphite, against 86 K. Temperatures outside 50 to 650 °C count as those ends, and without graphite 9 of the 15 precursors didn't decompose below 650 °C. Most of the processes that grew the metal burn the ligands of Ru, Rh or Ir, and none confirms the model's growth from a chloride, or of a silicide or an aluminide. The model also missed our pass mark on published processes for Co, Cu, Ni, Pt, W and four nitrides, with no silicide or aluminide among them. They were listed beforehand, but the model was then changed after runs on closely related cycles, and a few weren't calculated. In rev-vdW-DF2 it grew the metal in 13 of 15 that did (7 if every adsorbate crowds every other, and 4 in RPBE), though two of those were only a Cu precursor's own decomposition. The count stayed at 13 until more of nitrogen's steps were added, which made it 14, but that came after these results had been seen, so the gain is no test. It grew the metal in just 2 of 12 more that had been set aside as poorer tests. It grew a conducting nitride in 2 of 10 that did, and only from 450 °C. Of 28 that gave an oxide, another nitride or nothing, it wrongly grew the conductor in 11 (4 with that crowding), and nothing in 14. With O₂ or O₃ as the only co-reactant, all 12 processes of Co, Cu, Ni and W really gave oxides, but it gave the metal in 7. It was off by a mean 122 K (23% of the absolute temperature; +89 K with its sign) in 11 lowest reported temperatures of growth, most of all on the nitrides, against 79 K for guessing their median. In 11 temperatures of decomposition, many only bounds and none on Cu or Ni, it was off by 264 K (51%; +264 K), or 135 K (26%; +84 K) with graphite, against 66 K. Those figures count as 650 °C the 2 that didn't grow below that, and the 7 that didn't decompose (1 with graphite)."], "members": [{"member": "RuAl(100)", "note": "None up to 923 K in RPBE. Perhaps lower in rev-vdW-DF2 and optB88-vdW. Any metal from the precursor by itself grows at this compound face's rates, though it would soon cover the face, so such growth may be false. The precursor's carbon has no sink in the model's main runs, so any that stays shuts the face, and limits the growth by assumption. A lack of deposition by the precursor alone, or a window's upper end, is therefore no sign that it's stable. In the other limit, if its carbon can also become graphite with no barrier, which may be too easy, the precursor alone first goes on depositing at 475 °C in rev-vdW-DF2. Only bare C atoms and chains become graphite, so any other fragments can jam the face, and delay that by over 100 K.", "rev-vdW-DF2": 323.0, "r²SCAN+rVV10": 848.0, "optB88-vdW": 323.0}, {"member": "RuAl(110)", "note": "None up to 923 K in RPBE. Perhaps lower in rev-vdW-DF2, r²SCAN+rVV10 and optB88-vdW. The precursor's carbon has no sink in the model's main runs, so any that stays shuts the face, and limits the growth by assumption. A lack of deposition by the precursor alone, or a window's upper end, is therefore no sign that it's stable. In the other limit, if its carbon can also become graphite with no barrier, which may be too easy, the precursor alone first goes on depositing at 250 °C in rev-vdW-DF2. Only bare C atoms and chains become graphite, so any other fragments can jam the face, and delay that by over 100 K.", "rev-vdW-DF2": 323.0, "r²SCAN+rVV10": 323.0, "optB88-vdW": 323.0}], "agreement": {"margin": 25.0, "all methods": {"on_each_member's_sign": {"agree": 2, "disagree": 0}, "on_each_pair's_order": {"agree": 0, "disagree": 0, "too_close_to_tell": 1}}, "r²SCAN+rVV10 against rev-vdW-DF2": {"on_each_member's_sign": {"agree": 2, "disagree": 0}, "on_each_pair's_order": {"agree": 0, "disagree": 0, "too_close_to_tell": 1}, "mean_difference": 262.0, "mean_absolute_difference_as_percent_of_the_mean_size": 81.3, "mean_absolute_difference_in_changes_between_members_as_percent_of_their_mean_size": null}, "optB88-vdW against rev-vdW-DF2": {"on_each_member's_sign": {"agree": 2, "disagree": 0}, "on_each_pair's_order": {"agree": 0, "disagree": 0, "too_close_to_tell": 1}, "mean_difference": 0.0, "mean_absolute_difference_as_percent_of_the_mean_size": 0.0, "mean_absolute_difference_in_changes_between_members_as_percent_of_their_mean_size": null}}}, {"quantity": "the lowest temperature at which the precursor by itself goes on depositing if its carbon can also become graphite with no barrier, in K", "methods_and_checks": ["Our own mean-field simulations of thermal ALD on one face of the film, every 25 °C from 50 to 650 °C, with rate constants from plane-wave DFT: rev-vdW-DF2's structures and vibrations, and each functional's single points. Doses are 10 Pa of the precursor for 2 s and 100 Pa of each co-reactant for 10 s. optB88-vdW is close kin to rev-vdW-DF2, and RPBE has no dispersion, which can give a molecule a false barrier to landing. The model has only the film's own surface and buries free carbon only where a quantity says so, so it can miss the decomposition that ends a real window. It assumes that by-products never return, so that an uphill cycle can run, that a dose of Si or B limits itself, and that just one layer of a compound film can react in a cycle, and mixes freely. It also assumes that H and a co-reactant's own species don't crowd the precursor's, though in DFT's layers they do. Many windows rest on that, so a note gives rev-vdW-DF2's value with shared crowding where it differs. Each cycle has its own list of steps, whose choice can change a carbon-bearing precursor's growth hundreds of times, and decide whether there is any. A full layer can jam, since a step's products need their whole size in it, which can give a false lack of growth. Growth can be very sensitive to those sizes: making one residue 7% smaller cut one cycle's a hundredfold, and giving fragments that differ only in H their own sizes, in place of one, moved some onsets by over 200 K, in several functionals alike. Growth counts as the film's where it's near its composition, the precursor doesn't go on depositing with its residues, and no one foreign solid stays favoured, with over one atom a nm² of its foreign elements on the face, through all the doses (in unlimited growth, the precursor's) of the last cycle, or of most of the last ones where they swing. One usually is after some dose, so a real film may be impure. Growth doesn't count as self-limited where a longer dose of the precursor, or of a co-reactant with Al or Zn, was found to raise the deposit steeply, to several layers. All four functionals put every checked deposition from a halide, a carbonyl or RuO4 too far uphill, by about half of its enthalpy's mean size, so a lack of growth, or etching, may be false even where they agree. This model missed our pass mark against published processes (70% of each outcome right, and temperatures within 50 K, better than guessing their median and 75% in order). So did an earlier version, whose cases guided its changes. It ran at its own doses, on flat faces, and is fitted to no case, but wasn't built blind to any. Growth counted, self-limited or not, at any temperature that the paper tried, unless one foreign solid stayed favoured. The figures are rev-vdW-DF2's. Its new cases are too few for a pass. Of 6 processes that grew the metal, it grew it in 3, but all of those are just old cases with one more dose. In 6 that grew an oxide or a nitride, it grew no metal, but nothing else either. For 7 precursors, its temperatures of decomposition were a mean 219 K from the published ones (42% of the absolute temperature; +162 K with its sign), or 120 K (23%; +40 K) if their carbon can become graphite, against 85 K for guessing their median. Many of the published ones are only upper bounds, and one is disputed. On the old cases, which are no test of the changes, it grew the metal in 19 of the 24 that did (RPBE in 4, and rev-vdW-DF2 in 2 if every adsorbate crowds every other), and wrongly in 3 of the 11 that didn't. It was off by 78 K (16%; +58 K) in 18 lowest reported temperatures of growth, against 47 K for guessing, and by 267 K (50%; +255 K) in 8 of decomposition, or 126 K (24%; +37 K) with graphite, against 86 K. Temperatures outside 50 to 650 °C count as those ends, and without graphite 9 of the 15 precursors didn't decompose below 650 °C. Most of the processes that grew the metal burn the ligands of Ru, Rh or Ir, and none confirms the model's growth from a chloride, or of a silicide or an aluminide. The model also missed our pass mark on published processes for Co, Cu, Ni, Pt, W and four nitrides, with no silicide or aluminide among them. They were listed beforehand, but the model was then changed after runs on closely related cycles, and a few weren't calculated. In rev-vdW-DF2 it grew the metal in 13 of 15 that did (7 if every adsorbate crowds every other, and 4 in RPBE), though two of those were only a Cu precursor's own decomposition. The count stayed at 13 until more of nitrogen's steps were added, which made it 14, but that came after these results had been seen, so the gain is no test. It grew the metal in just 2 of 12 more that had been set aside as poorer tests. It grew a conducting nitride in 2 of 10 that did, and only from 450 °C. Of 28 that gave an oxide, another nitride or nothing, it wrongly grew the conductor in 11 (4 with that crowding), and nothing in 14. With O₂ or O₃ as the only co-reactant, all 12 processes of Co, Cu, Ni and W really gave oxides, but it gave the metal in 7. It was off by a mean 122 K (23% of the absolute temperature; +89 K with its sign) in 11 lowest reported temperatures of growth, most of all on the nitrides, against 79 K for guessing their median. In 11 temperatures of decomposition, many only bounds and none on Cu or Ni, it was off by 264 K (51%; +264 K), or 135 K (26%; +84 K) with graphite, against 66 K. Those figures count as 650 °C the 2 that didn't grow below that, and the 7 that didn't decompose (1 with graphite)."], "members": [{"member": "RuAl(100)", "note": "No temperature can be given in r²SCAN+rVV10 and RPBE. Any metal from the precursor by itself grows at this compound face's rates, though it would soon cover the face, so such growth may be false. The precursor's carbon has no sink in the model's main runs, so any that stays shuts the face, and limits the growth by assumption. A lack of deposition by the precursor alone, or a window's upper end, is therefore no sign that it's stable. In the other limit, if its carbon can also become graphite with no barrier, which may be too easy, the precursor alone first goes on depositing at 475 °C in rev-vdW-DF2. Only bare C atoms and chains become graphite, so any other fragments can jam the face, and delay that by over 100 K.", "rev-vdW-DF2": 748.0, "optB88-vdW": 723.0}, {"member": "RuAl(110)", "note": "No temperature can be given in RPBE. With shared crowding, 598 K. The precursor's carbon has no sink in the model's main runs, so any that stays shuts the face, and limits the growth by assumption. A lack of deposition by the precursor alone, or a window's upper end, is therefore no sign that it's stable. In the other limit, if its carbon can also become graphite with no barrier, which may be too easy, the precursor alone first goes on depositing at 250 °C in rev-vdW-DF2. Only bare C atoms and chains become graphite, so any other fragments can jam the face, and delay that by over 100 K.", "rev-vdW-DF2": 523.0, "r²SCAN+rVV10": 473.0, "optB88-vdW": 573.0}], "agreement": {"margin": 25.0, "all methods": {"on_each_member's_sign": {"agree": 2, "disagree": 0}, "on_each_pair's_order": {"agree": 1, "disagree": 0}}, "optB88-vdW against rev-vdW-DF2": {"on_each_member's_sign": {"agree": 2, "disagree": 0}, "on_each_pair's_order": {"agree": 1, "disagree": 0}, "mean_difference": 12.5, "mean_absolute_difference_as_percent_of_the_mean_size": 5.9, "mean_absolute_difference_in_changes_between_members_as_percent_of_their_mean_size": 33.3}}}, {"quantity": "the width of the film's window of self-limited growth up to 400 °C, in K (25 for each temperature in it)", "methods_and_checks": ["Our own mean-field simulations of thermal ALD on one face of the film, every 25 °C from 50 to 650 °C, with rate constants from plane-wave DFT: rev-vdW-DF2's structures and vibrations, and each functional's single points. Doses are 10 Pa of the precursor for 2 s and 100 Pa of each co-reactant for 10 s. optB88-vdW is close kin to rev-vdW-DF2, and RPBE has no dispersion, which can give a molecule a false barrier to landing. The model has only the film's own surface and buries free carbon only where a quantity says so, so it can miss the decomposition that ends a real window. It assumes that by-products never return, so that an uphill cycle can run, that a dose of Si or B limits itself, and that just one layer of a compound film can react in a cycle, and mixes freely. It also assumes that H and a co-reactant's own species don't crowd the precursor's, though in DFT's layers they do. Many windows rest on that, so a note gives rev-vdW-DF2's value with shared crowding where it differs. Each cycle has its own list of steps, whose choice can change a carbon-bearing precursor's growth hundreds of times, and decide whether there is any. A full layer can jam, since a step's products need their whole size in it, which can give a false lack of growth. Growth can be very sensitive to those sizes: making one residue 7% smaller cut one cycle's a hundredfold, and giving fragments that differ only in H their own sizes, in place of one, moved some onsets by over 200 K, in several functionals alike. Growth counts as the film's where it's near its composition, the precursor doesn't go on depositing with its residues, and no one foreign solid stays favoured, with over one atom a nm² of its foreign elements on the face, through all the doses (in unlimited growth, the precursor's) of the last cycle, or of most of the last ones where they swing. One usually is after some dose, so a real film may be impure. Growth doesn't count as self-limited where a longer dose of the precursor, or of a co-reactant with Al or Zn, was found to raise the deposit steeply, to several layers. All four functionals put every checked deposition from a halide, a carbonyl or RuO4 too far uphill, by about half of its enthalpy's mean size, so a lack of growth, or etching, may be false even where they agree. This model missed our pass mark against published processes (70% of each outcome right, and temperatures within 50 K, better than guessing their median and 75% in order). So did an earlier version, whose cases guided its changes. It ran at its own doses, on flat faces, and is fitted to no case, but wasn't built blind to any. Growth counted, self-limited or not, at any temperature that the paper tried, unless one foreign solid stayed favoured. The figures are rev-vdW-DF2's. Its new cases are too few for a pass. Of 6 processes that grew the metal, it grew it in 3, but all of those are just old cases with one more dose. In 6 that grew an oxide or a nitride, it grew no metal, but nothing else either. For 7 precursors, its temperatures of decomposition were a mean 219 K from the published ones (42% of the absolute temperature; +162 K with its sign), or 120 K (23%; +40 K) if their carbon can become graphite, against 85 K for guessing their median. Many of the published ones are only upper bounds, and one is disputed. On the old cases, which are no test of the changes, it grew the metal in 19 of the 24 that did (RPBE in 4, and rev-vdW-DF2 in 2 if every adsorbate crowds every other), and wrongly in 3 of the 11 that didn't. It was off by 78 K (16%; +58 K) in 18 lowest reported temperatures of growth, against 47 K for guessing, and by 267 K (50%; +255 K) in 8 of decomposition, or 126 K (24%; +37 K) with graphite, against 86 K. Temperatures outside 50 to 650 °C count as those ends, and without graphite 9 of the 15 precursors didn't decompose below 650 °C. Most of the processes that grew the metal burn the ligands of Ru, Rh or Ir, and none confirms the model's growth from a chloride, or of a silicide or an aluminide. The model also missed our pass mark on published processes for Co, Cu, Ni, Pt, W and four nitrides, with no silicide or aluminide among them. They were listed beforehand, but the model was then changed after runs on closely related cycles, and a few weren't calculated. In rev-vdW-DF2 it grew the metal in 13 of 15 that did (7 if every adsorbate crowds every other, and 4 in RPBE), though two of those were only a Cu precursor's own decomposition. The count stayed at 13 until more of nitrogen's steps were added, which made it 14, but that came after these results had been seen, so the gain is no test. It grew the metal in just 2 of 12 more that had been set aside as poorer tests. It grew a conducting nitride in 2 of 10 that did, and only from 450 °C. Of 28 that gave an oxide, another nitride or nothing, it wrongly grew the conductor in 11 (4 with that crowding), and nothing in 14. With O₂ or O₃ as the only co-reactant, all 12 processes of Co, Cu, Ni and W really gave oxides, but it gave the metal in 7. It was off by a mean 122 K (23% of the absolute temperature; +89 K with its sign) in 11 lowest reported temperatures of growth, most of all on the nitrides, against 79 K for guessing their median. In 11 temperatures of decomposition, many only bounds and none on Cu or Ni, it was off by 264 K (51%; +264 K), or 135 K (26%; +84 K) with graphite, against 66 K. Those figures count as 650 °C the 2 that didn't grow below that, and the 7 that didn't decompose (1 with graphite)."], "members": [{"member": "RuAl(100)", "note": "Any metal from the precursor by itself grows at this compound face's rates, though it would soon cover the face, so such growth may be false. The precursor's carbon has no sink in the model's main runs, so any that stays shuts the face, and limits the growth by assumption. A lack of deposition by the precursor alone, or a window's upper end, is therefore no sign that it's stable. In the other limit, if its carbon can also become graphite with no barrier, which may be too easy, the precursor alone first goes on depositing at 475 °C in rev-vdW-DF2. Only bare C atoms and chains become graphite, so any other fragments can jam the face, and delay that by over 100 K.", "rev-vdW-DF2": 0.0, "r²SCAN+rVV10": 0.0, "optB88-vdW": 0.0, "RPBE": 0.0}, {"member": "RuAl(110)", "note": "The precursor's carbon has no sink in the model's main runs, so any that stays shuts the face, and limits the growth by assumption. A lack of deposition by the precursor alone, or a window's upper end, is therefore no sign that it's stable. In the other limit, if its carbon can also become graphite with no barrier, which may be too easy, the precursor alone first goes on depositing at 250 °C in rev-vdW-DF2. Only bare C atoms and chains become graphite, so any other fragments can jam the face, and delay that by over 100 K. At 250 °C in rev-vdW-DF2; 250 °C in r²SCAN+rVV10; 225 and 350 °C in optB88-vdW the cycles don't settle, but swing, and their mean is given. Such swings need the model's uniform layer, and may not be real.", "rev-vdW-DF2": 0.0, "r²SCAN+rVV10": 0.0, "optB88-vdW": 0.0, "RPBE": 0.0}], "agreement": {"margin": 25.0, "all methods but RPBE": {"on_each_member's_sign": {"agree": 0, "disagree": 0, "too_close_to_tell": 2}, "on_each_pair's_order": {"agree": 0, "disagree": 0, "too_close_to_tell": 1}}, "all methods": {"on_each_member's_sign": {"agree": 0, "disagree": 0, "too_close_to_tell": 2}, "on_each_pair's_order": {"agree": 0, "disagree": 0, "too_close_to_tell": 1}}, "r²SCAN+rVV10 against rev-vdW-DF2": {"on_each_member's_sign": {"agree": 0, "disagree": 0, "too_close_to_tell": 2}, "on_each_pair's_order": {"agree": 0, "disagree": 0, "too_close_to_tell": 1}, "mean_difference": 0.0, "mean_absolute_difference_as_percent_of_the_mean_size": null, "mean_absolute_difference_in_changes_between_members_as_percent_of_their_mean_size": null}, "optB88-vdW against rev-vdW-DF2": {"on_each_member's_sign": {"agree": 0, "disagree": 0, "too_close_to_tell": 2}, "on_each_pair's_order": {"agree": 0, "disagree": 0, "too_close_to_tell": 1}, "mean_difference": 0.0, "mean_absolute_difference_as_percent_of_the_mean_size": null, "mean_absolute_difference_in_changes_between_members_as_percent_of_their_mean_size": null}, "RPBE against rev-vdW-DF2": {"on_each_member's_sign": {"agree": 0, "disagree": 0, "too_close_to_tell": 2}, "on_each_pair's_order": {"agree": 0, "disagree": 0, "too_close_to_tell": 1}, "mean_difference": 0.0, "mean_absolute_difference_as_percent_of_the_mean_size": null, "mean_absolute_difference_in_changes_between_members_as_percent_of_their_mean_size": null}}}]}